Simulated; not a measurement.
{"material": "I-42d AgGaTe₂(101) on P-3m1 HfS₂(0001)", "family": "junctions of semiconductors and insulators", "design": {"substrate": "HfS2", "film": "AgGaTe2", "fit": 1}, "method": "One abrupt interface between two stoichiometric slabs in vacuum, at 0 K, with the film strained to the substrate. Indices are on the axes of each space group's standard setting. Each crystal was relaxed beforehand in r²SCAN+rVV10 in VASP. The learned potential PET-MAD ranked its faces and endings, and with D3 chose the arrangement, and but for magnetic metals and some other magnets set the film's thinning and inner displacements and each slab's far face, which DFT holds as they are. r²SCAN+rVV10 in our DFT code (PAW, 480 eV, dipole correction) relaxed up to 6 Å on each side of the interface, and the same atoms of each slab alone, for up to three pairs of endings. The values are those of the pair with the highest work of separation less the cost of its two cuts, which is the potential's less what the bare slabs gain in DFT. Band edges are those of the unstrained bulk crystals in HSE06, plus any spin–orbit shift from r²SCAN in VASP, lined up by the atoms' potentials in each slab's middle, and followed to the interface along any field there.", "check_against_measurements": {"summary": "The valence offsets were compared with published measurements on 103 pairs, whatever face was measured, and the conduction offsets on 40, many of them derived from measured gaps. They were 0.91 and 0.93 eV off (root mean square). Half of the valence offsets were within 0.38 eV, but 19 missed by over 1 eV, and the worst by 3.9 eV. Sorted afterwards, those with a face that is said to be made neutral by a partly filled plane, or with a warning of a field, did no better than predicting no change, and those with a gap of over 6 eV were about 1.2 eV off. The work and the dipole are unchecked. About a fifth of the library was added after this comparison: most of its magnets, ordered alloys and semimetals, every crystal of over 24 atoms, and those with Pr, Nd or a noble gas.", "properties": {"valence offset": {"bar": "missed, with a mean error in a change of 0.92 eV, against a bar of 0.35 and 1.76 for predicting no change", "least_change_taken_as_resolved": "0.95 eV"}, "conduction offset": {"bar": "missed, with a mean error in a change of 0.70 eV, against a bar of 0.35 and 1.42 for predicting no change", "least_change_taken_as_resolved": "0.95 eV"}}}, "known_limit": "Our DFT code often warns that a k-mesh, which is shifted off Γ, lacks the crystal's symmetry. For 107 bulk crystals with that warning, the HSE06 gaps were within 0.1 eV of VASP's. Its effect on the slabs is untested.", "warnings": ["Nothing tests how far the two crystals would react in time, or whether this interface could be grown. Other faces, endings or oxygen contents can give very different values."], "caution": "Some of these results are doubtful; see the notes after them.", "substrate": {"formula": "HfS2", "space_group": "P-3m1", "lattice_lengths_A": [3.63, 3.63, 5.885], "face": "(0001)", "cells_in_the_ending": 1, "outer_planes_before_relaxing": "S, Hf at 1.4 Å, S at 2.9 Å", "on_the_relaxed_bare_face": "each element's outermost atom lies at a depth of 0.0 Å for S and 1.4 Å for Hf", "hse06_gap_eV": 1.85, "r2scan_rvv10_gap_without_spin_orbit_coupling_eV": 1.33, "spin_orbit_coupling_included": true, "bare_ionisation_energy_eV": 6.81, "bare_electron_affinity_eV": 4.96}, "film": {"formula": "AgGaTe2", "space_group": "I-42d", "lattice_lengths_A": [6.32, 6.32, 12.068], "face": "(101)", "cells_in_the_ending": 1, "outer_planes_before_relaxing": "Ag, Te at 0.7 Å, Ag at 1.4 Å, Te at 2.2 Å", "on_the_relaxed_bare_face": "each element's outermost atom lies at a depth of 0.0 Å for Te, 0.7 Å for Ag and 2.4 Å for Ga", "note": "The lattice lengths are the unstrained crystal's, and the bare levels the strained film's.", "hse06_gap_eV": 1.06, "r2scan_rvv10_gap_without_spin_orbit_coupling_eV": 0.77, "spin_orbit_coupling_included": true, "bare_ionisation_energy_eV": 5.07, "bare_electron_affinity_eV": 4.02}, "fit": "3 cells of AgGaTe₂(101) on 11 of HfS₂(0001), with [010] along [1-100], in 125.5 Å² and 228 atoms; the film is strained by −0.5% and −2.3% in the plane and +1.4% along its normal", "values": {"valence_offset_eV": 1.52, "conduction_offset_eV": 0.73, "work_of_separation_J_per_m2": 0.19, "shortest_distance_across_A": 2.86, "interface_dipole_eV": -0.21, "alignment": "staggered (type II), with the lower conduction edge in HfS₂ and the higher valence edge in AgGaTe₂"}, "standard_errors": {"valence_offset_eV": 0.2, "conduction_offset_eV": 0.2, "interface_dipole_eV": 0.2, "shortest_distance_across_A": 0.32}, "definitions": {"valence_offset_eV": "The film's valence edge less the substrate's.", "conduction_offset_eV": "The film's conduction edge less the substrate's.", "work_of_separation_J_per_m2": "The energy to part the interface into two relaxed slabs, with the film still strained.", "shortest_distance_across_A": "The shortest distance between an atom of the substrate and one of the film.", "interface_dipole_eV": "How far joining raises the film's levels against the substrate's, from where a common vacuum level puts them.", "standard_errors": "Rough allowances for tied endings, a field in a slab, charge in r²SCAN's bands or a semimetal's gap on the k-mesh. They aren't statistical, and leave out the method's own error."}, "search": ["the learned potential PET-MAD, with D3's dispersion, relaxed 32 placings of 2 pairs of endings, and has a work of separation of 0.26 J/m² for this one", "HfS₂ ends, before relaxing and in one cell of its face, in S, Hf at 1.4 Å, S at 2.9 Å", "AgGaTe₂ ends, before relaxing and in one cell of its face, in Ag, Te at 0.7 Å, Ag at 1.4 Å, Te at 2.2 Å"], "other_endings": ["in the same DFT with AgGaTe₂ ending in Te, Ga at 0.6 Å, Te at 1.3 Å, Ga at 2.0 Å, which ranks 0.00 J/m² behind: valence offset +1.44 eV, conduction offset +0.65 eV, dipole −0.17 eV and work of separation 0.19 J/m², with a bare ionisation energy of 5.19 eV for AgGaTe₂ and Te–S nearest across (its joined cell's furthest atom, of Ga, moved 0.83 Å)", "another pair of endings ties with the first, in this ranking or in the potential's alone, so its values could have come first"], "bonding": "shortest distance across 2.86 Å (Ag–S, the film's atom first); contacts within 1.17 times their covalent radii and 0.7 Å of both atoms' shortest: Ag–S 1.6 per nm² at 2.86–2.90 Å", "structure": {"cell_A": [[0.0, 6.287, 0.0], [-19.964, -3.144, 0.0], [0.0, 0.0, 60.48]], "symbols": "S Hf S S Hf S S Hf S S Hf S S Hf S S Hf S S Hf S S Hf S S Hf S S Hf S S Hf S S Hf S S Hf S S Hf S S Hf S S Hf S S Hf S S Hf S S Hf S S Hf S S Hf S S Hf S S Hf S S Hf S S Hf S S Hf S S Hf S S Hf S S Hf S S Hf S S Hf S S Hf S S Hf S S Hf S S Hf S S Hf S S Hf S S Hf S S Hf S S Hf S S Hf S S Hf S S Hf S S Hf S Te Ga Te Ga Te Ag Te Ag Te Ga Te Ga Te Ag Te Ag Te Ga Te Ga Te Ag Te Ag Te Ga Te Ga Te Ag Te Ag Te Ga Te Ga Te Ag Te Ag Te Ga Te Ga Te Ag Te Ag Te Ga Te Ga Te Ag Te Ag Te Ga Te Ga Te Ag Te Ag Te Ga Te Ga Te Ag Te Ag Te Ga Te Ga Te Ag Te Ag Te Ga Te Ga Te Ag Te Ag Te Ga Te Ga Te Ag Te Ag", "substrate_atoms": 132, "positions_from_the_learned_potential_A": [[-16.34, 1.04, 7.9], [-18.15, -0.01, 9.34], [-18.15, 2.09, 10.77], [-16.33, 1.05, 13.79], [-18.15, -0.0, 15.22], [-18.15, 2.1, 16.66], [-16.33, 1.05, 19.67], [-18.15, -0.0, 21.11], [-18.15, 2.1, 22.54], [-16.35, 1.08, 25.52], [-18.15, 0.02, 26.95], [-18.15, 2.12, 28.39], [-12.71, 1.04, 7.9], [-14.52, -0.01, 9.34], [-14.52, 2.09, 10.77], [-12.7, 1.05, 13.79], [-14.52, -0.0, 15.22], [-14.52, 2.1, 16.66], [-12.7, 1.05, 19.67], [-14.52, -0.0, 21.11], [-14.52, 2.1, 22.54], [-12.7, 1.08, 25.51], [-14.54, 0.04, 26.93], [-14.52, 2.12, 28.4], [-14.52, -2.1, 7.9], [-16.34, 3.13, 9.34], [-16.34, -1.06, 10.77], [-14.52, -2.1, 13.79], [-16.33, 3.14, 15.22], [-16.33, -1.05, 16.66], [-14.52, -2.1, 19.67], [-16.33, 3.14, 21.11], [-16.33, -1.05, 22.54], [-14.54, -2.07, 25.51], [-16.35, 3.17, 26.97], [-16.34, -1.01, 28.42], [-9.08, 1.04, 7.9], [-10.89, -0.01, 9.34], [-10.89, 2.09, 10.77], [-9.07, 1.05, 13.79], [-10.89, -0.0, 15.22], [-10.89, 2.1, 16.66], [-9.07, 1.05, 19.67], [-10.89, -0.0, 21.11], [-10.89, 2.1, 22.54], [-9.08, 1.08, 25.53], [-10.9, 0.02, 26.94], [-10.92, 2.12, 28.44], [-10.89, 4.18, 7.9], [-12.71, 3.13, 9.34], [-12.71, -1.06, 10.77], [-10.89, 4.19, 13.79], [-12.7, 3.14, 15.22], [-12.7, -1.05, 16.66], [-10.89, 4.19, 19.67], [-12.7, 3.14, 21.11], [-12.7, -1.05, 22.54], [-10.89, 4.21, 25.52], [-12.73, 3.17, 26.92], [-12.71, -1.01, 28.33], [-5.45, 1.04, 7.9], [-7.27, -0.01, 9.34], [-7.26, 2.09, 10.77], [-5.44, 1.05, 13.79], [-7.26, -0.0, 15.22], [-7.26, 2.1, 16.66], [-5.44, 1.05, 19.67], [-7.26, -0.0, 21.11], [-7.26, 2.1, 22.54], [-5.44, 1.04, 25.54], [-7.28, 0.02, 26.96], [-7.27, 2.12, 28.35], [-7.26, 4.18, 7.9], [-9.08, 3.13, 9.34], [-9.08, -1.06, 10.77], [-7.26, 4.19, 13.79], [-9.07, 3.14, 15.22], [-9.07, -1.05, 16.66], [-7.26, 4.19, 19.67], [-9.07, 3.14, 21.11], [-9.07, -1.05, 22.54], [-7.26, 4.21, 25.53], [-9.08, 3.18, 26.96], [-9.09, -1.02, 28.42], [-1.82, 1.04, 7.9], [-3.64, -0.01, 9.34], [-3.63, 2.09, 10.77], [-1.81, 1.05, 13.79], [-3.63, -0.0, 15.22], [-3.63, 2.1, 16.66], [-1.81, 1.05, 19.67], [-3.63, -0.0, 21.11], [-3.63, 2.1, 22.54], [-1.83, 1.07, 25.54], [-3.62, 0.01, 26.99], [-3.65, 2.11, 28.44], [-3.63, 4.18, 7.9], [-5.45, 3.13, 9.34], [-5.45, 5.23, 10.77], [-3.63, 4.19, 13.79], [-5.44, 3.14, 15.22], [-5.44, 5.24, 16.66], [-3.63, 4.19, 19.67], [-5.44, 3.14, 21.11], [-5.44, 5.24, 22.54], [-3.63, 4.21, 25.55], [-5.44, 3.14, 26.94], [-5.45, 5.23, 28.44], [-18.15, -2.1, 7.9], [-0.01, 6.27, 9.34], [-0.0, 2.09, 10.77], [-18.15, -2.1, 13.79], [0.0, 0.0, 15.22], [-19.96, -1.05, 16.66], [-18.15, -2.1, 19.67], [0.0, 0.0, 21.11], [-19.96, -1.05, 22.54], [-18.15, -2.07, 25.52], [-0.0, 0.01, 26.94], [-19.96, -1.04, 28.41], [-0.0, 4.18, 7.9], [-1.82, 3.13, 9.34], [-1.82, 5.23, 10.77], [-0.0, 4.19, 13.79], [-1.81, 3.14, 15.22], [-1.81, 5.24, 16.66], [-0.0, 4.19, 19.67], [-1.81, 3.14, 21.11], [-1.81, 5.24, 22.54], [-0.02, 4.2, 25.53], [-1.82, 3.15, 26.98], [-1.81, 5.26, 28.41], [-7.45, 3.62, 52.58], [-5.52, 2.51, 51.37], [-3.27, 3.72, 51.64], [-8.05, -0.99, 50.69], [-5.94, 0.43, 49.92], [-3.75, 5.08, 49.28], [-8.55, 3.86, 48.53], [-6.52, 2.13, 47.81], [-4.4, 3.71, 46.98], [-2.43, 2.11, 46.38], [-7.06, 0.45, 45.66], [-5.04, 5.25, 44.95], [-3.05, 0.56, 44.35], [-7.63, 2.09, 43.53], [-5.61, 3.82, 42.82], [-3.6, 2.08, 42.12], [-8.2, 0.56, 41.3], [-6.22, 5.25, 40.7], [-4.2, 0.45, 39.99], [-2.17, 5.25, 39.27], [-6.84, 3.7, 38.68], [-4.77, 2.09, 37.85], [-2.75, 3.82, 37.15], [-7.39, -1.06, 36.45], [-5.28, 0.52, 35.66], [-3.33, 5.22, 34.96], [-7.9, 3.55, 34.35], [-5.88, 2.01, 33.61], [-3.88, 3.63, 32.94], [-7.99, -0.78, 32.49], [-6.6, 1.19, 31.3], [-5.25, 5.16, 31.15], [-0.8, 0.47, 52.58], [-18.83, 2.51, 51.37], [-16.58, -2.57, 51.64], [-1.4, 2.16, 50.69], [-19.25, 0.43, 49.92], [-17.06, -1.2, 49.28], [-1.9, 0.71, 48.53], [-19.83, 2.13, 47.81], [-17.71, -2.58, 46.98], [-15.74, 2.11, 46.38], [-0.41, 3.59, 45.66], [-18.34, -1.03, 44.95], [-16.36, 0.56, 44.35], [-0.98, 5.23, 43.53], [-18.92, -2.46, 42.82], [-16.91, 2.08, 42.12], [-1.54, 3.71, 41.3], [-19.53, -1.04, 40.7], [-17.51, 0.45, 39.99], [-15.48, -1.03, 39.27], [-0.19, 0.56, 38.68], [-18.08, 2.09, 37.85], [-16.06, -2.46, 37.15], [-0.74, 2.08, 36.45], [-18.59, 0.52, 35.63], [-16.65, -1.09, 34.97], [-1.25, 0.41, 34.35], [-19.21, 2.03, 33.58], [-17.11, 3.53, 32.99], [-1.35, 2.42, 32.55], [-19.92, 1.18, 31.26], [-18.45, -0.99, 31.53], [-14.11, 0.47, 52.58], [-12.17, -0.64, 51.37], [-9.92, 0.58, 51.64], [-14.71, 2.16, 50.69], [-12.59, 3.57, 49.92], [-10.41, 1.94, 49.28], [-15.21, 0.71, 48.53], [-13.17, -1.01, 47.81], [-11.06, 0.56, 46.98], [-9.09, -1.04, 46.38], [-13.72, 3.59, 45.66], [-11.69, 2.11, 44.95], [-9.7, 3.7, 44.35], [-14.29, -1.06, 43.53], [-12.27, 0.68, 42.82], [-10.26, -1.06, 42.12], [-14.85, 3.71, 41.3], [-12.88, 2.11, 40.7], [-10.85, 3.59, 39.99], [-8.83, 2.11, 39.27], [-13.5, 0.56, 38.68], [-11.42, -1.06, 37.85], [-9.4, 0.68, 37.15], [-14.05, 2.08, 36.45], [-11.92, 3.66, 35.64], [-9.98, 2.06, 34.95], [-14.54, 0.36, 34.39], [-12.53, -1.15, 33.56], [-10.51, 0.46, 32.93], [-14.55, 2.27, 32.52], [-13.3, -2.02, 31.29], [-11.66, 2.15, 31.14]], "relaxed_positions_A": [[-16.34, 1.04, 7.9], [-18.15, -0.01, 9.34], [-18.15, 2.09, 10.77], [-16.33, 1.05, 13.79], [-18.15, 0.0, 15.22], [-18.15, 2.1, 16.66], [-16.33, 1.05, 19.67], [-18.15, 0.0, 21.11], [-18.15, 2.1, 22.54], [-16.35, 1.08, 25.51], [-18.16, 0.02, 26.95], [-18.16, 2.12, 28.38], [-12.71, 1.04, 7.9], [-14.52, -0.01, 9.34], [-14.52, 2.09, 10.77], [-12.7, 1.05, 13.79], [-14.52, 0.0, 15.22], [-14.52, 2.1, 16.66], [-12.7, 1.05, 19.67], [-14.52, 0.0, 21.11], [-14.52, 2.1, 22.54], [-12.71, 1.09, 25.49], [-14.53, 0.03, 26.93], [-14.52, 2.12, 28.39], [-14.52, -2.1, 7.9], [-16.34, 3.13, 9.34], [-16.34, -1.06, 10.77], [-14.52, -2.1, 13.79], [-16.33, 3.14, 15.22], [-16.33, -1.05, 16.66], [-14.52, -2.1, 19.67], [-16.33, 3.14, 21.11], [-16.33, -1.05, 22.54], [-14.55, -2.07, 25.5], [-16.35, 3.17, 26.97], [-16.34, -1.01, 28.4], [-9.08, 1.04, 7.9], [-10.89, -0.01, 9.34], [-10.89, 2.09, 10.77], [-9.07, 1.05, 13.79], [-10.89, 0.0, 15.22], [-10.89, 2.1, 16.66], [-9.07, 1.05, 19.67], [-10.89, 0.0, 21.11], [-10.89, 2.1, 22.54], [-9.09, 1.08, 25.52], [-10.9, 0.03, 26.94], [-10.93, 2.12, 28.43], [-10.89, 4.18, 7.9], [-12.71, 3.13, 9.34], [-12.71, -1.06, 10.77], [-10.89, 4.19, 13.79], [-12.7, 3.14, 15.22], [-12.7, -1.05, 16.66], [-10.89, 4.19, 19.67], [-12.7, 3.14, 21.11], [-12.7, -1.05, 22.54], [-10.88, 4.21, 25.51], [-12.72, 3.18, 26.91], [-12.72, -1.01, 28.32], [-5.45, 1.04, 7.9], [-7.27, -0.01, 9.34], [-7.26, 2.09, 10.77], [-5.44, 1.05, 13.79], [-7.26, 0.0, 15.22], [-7.26, 2.1, 16.66], [-5.44, 1.05, 19.67], [-7.26, 0.0, 21.11], [-7.26, 2.1, 22.54], [-5.44, 1.05, 25.53], [-7.28, 0.03, 26.94], [-7.28, 2.12, 28.35], [-7.26, 4.18, 7.9], [-9.08, 3.13, 9.34], [-9.08, -1.06, 10.77], [-7.26, 4.19, 13.79], [-9.07, 3.14, 15.22], [-9.07, -1.05, 16.66], [-7.26, 4.19, 19.67], [-9.07, 3.14, 21.11], [-9.07, -1.05, 22.54], [-7.27, 4.22, 25.52], [-9.09, 3.18, 26.97], [-9.09, -1.01, 28.41], [-1.82, 1.04, 7.9], [-3.64, -0.01, 9.34], [-3.63, 2.09, 10.77], [-1.81, 1.05, 13.79], [-3.63, 0.0, 15.22], [-3.63, 2.1, 16.66], [-1.81, 1.05, 19.67], [-3.63, 0.0, 21.11], [-3.63, 2.1, 22.54], [-1.84, 1.07, 25.53], [-3.64, 0.01, 26.98], [-3.65, 2.12, 28.42], [-3.63, 4.18, 7.9], [-5.45, 3.13, 9.34], [-5.45, 5.23, 10.77], [-3.63, 4.19, 13.79], [-5.44, 3.14, 15.22], [-5.44, 5.24, 16.66], [-3.63, 4.19, 19.67], [-5.44, 3.14, 21.11], [-5.44, 5.24, 22.54], [-3.64, 4.21, 25.53], [-5.45, 3.16, 26.95], [-5.46, 5.24, 28.43], [-18.15, -2.1, 7.9], [-0.01, 6.27, 9.34], [-0.0, 2.09, 10.77], [-18.15, -2.1, 13.79], [0.0, 0.0, 15.22], [-19.96, -1.05, 16.66], [-18.15, -2.1, 19.67], [0.0, 0.0, 21.11], [-19.96, -1.05, 22.54], [-18.16, -2.07, 25.52], [-0.01, 0.02, 26.94], [-19.97, -1.04, 28.4], [-0.0, 4.18, 7.9], [-1.82, 3.13, 9.34], [-1.82, 5.23, 10.77], [0.0, 4.19, 13.79], [-1.81, 3.14, 15.22], [-1.81, 5.24, 16.66], [0.0, 4.19, 19.67], [-1.81, 3.14, 21.11], [-1.81, 5.24, 22.54], [-0.02, 4.2, 25.52], [-1.83, 3.16, 26.97], [-1.82, 5.26, 28.4], [-7.45, 3.61, 52.6], [-5.52, 2.5, 51.39], [-3.27, 3.71, 51.66], [-8.05, -1.0, 50.71], [-5.94, 0.42, 49.94], [-3.75, 5.08, 49.31], [-8.55, 3.85, 48.55], [-6.52, 2.12, 47.83], [-4.4, 3.7, 47.0], [-2.43, 2.1, 46.4], [-7.06, 0.44, 45.69], [-5.03, 5.25, 44.97], [-3.05, 0.55, 44.38], [-7.63, 2.08, 43.55], [-5.61, 3.81, 42.85], [-3.6, 2.07, 42.15], [-8.19, 0.56, 41.32], [-6.22, 5.24, 40.73], [-4.2, 0.44, 40.01], [-2.17, 5.25, 39.29], [-6.84, 3.69, 38.7], [-4.77, 2.08, 37.87], [-2.75, 3.81, 37.17], [-7.39, -1.07, 36.47], [-5.27, 0.5, 35.68], [-3.32, 5.22, 35.0], [-7.9, 3.54, 34.37], [-5.88, 2.0, 33.65], [-3.88, 3.6, 32.99], [-8.01, -0.79, 32.51], [-6.59, 1.17, 31.34], [-5.24, 5.17, 31.28], [-0.8, 0.46, 52.6], [-18.83, 2.5, 51.39], [-16.58, -2.58, 51.66], [-1.4, 2.15, 50.71], [-19.25, 0.42, 49.94], [-17.06, -1.21, 49.31], [-1.9, 0.7, 48.55], [-19.83, 2.12, 47.83], [-17.71, -2.59, 47.0], [-15.74, 2.1, 46.4], [-0.41, 3.58, 45.69], [-18.34, -1.04, 44.97], [-16.36, 0.55, 44.38], [-0.98, 5.22, 43.55], [-18.92, -2.47, 42.85], [-16.91, 2.07, 42.15], [-1.54, 3.7, 41.32], [-19.53, -1.04, 40.73], [-17.51, 0.44, 40.01], [-15.48, -1.04, 39.29], [-0.19, 0.55, 38.7], [-18.08, 2.08, 37.87], [-16.06, -2.47, 37.17], [-0.74, 2.07, 36.47], [-18.59, 0.51, 35.66], [-16.63, -1.09, 35.01], [-1.25, 0.41, 34.37], [-19.21, 2.01, 33.61], [-17.11, 3.51, 33.04], [-1.38, 2.39, 32.55], [-19.92, 1.16, 31.3], [-18.49, -0.99, 31.68], [-14.11, 0.46, 52.6], [-12.17, -0.64, 51.39], [-9.92, 0.57, 51.66], [-14.71, 2.15, 50.71], [-12.59, 3.57, 49.94], [-10.41, 1.93, 49.31], [-15.21, 0.7, 48.55], [-13.17, -1.02, 47.83], [-11.06, 0.56, 47.0], [-9.08, -1.04, 46.4], [-13.72, 3.58, 45.69], [-11.69, 2.1, 44.97], [-9.7, 3.69, 44.38], [-14.29, -1.06, 43.55], [-12.27, 0.67, 42.85], [-10.25, -1.07, 42.15], [-14.85, 3.7, 41.32], [-12.88, 2.1, 40.73], [-10.85, 3.58, 40.01], [-8.82, 2.1, 39.29], [-13.49, 0.55, 38.7], [-11.42, -1.06, 37.87], [-9.4, 0.67, 37.17], [-14.04, 2.07, 36.47], [-11.92, 3.65, 35.66], [-9.97, 2.06, 34.99], [-14.54, 0.36, 34.4], [-12.54, -1.16, 33.6], [-10.51, 0.44, 32.98], [-14.57, 2.26, 32.52], [-13.27, -2.03, 31.31], [-11.64, 2.16, 31.24]], "largest_force_eV_per_A": 0.045}, "notes_on_the_results": {"warnings": ["In r²SCAN's narrower gaps the two crystals' bands overlap, so charge that passes between them may make the offsets too small."]}, "run_times": ["structure search with the learned potential PET-MAD and D3 (228 atoms): 464 s on 16 vCPUs (AMD EPYC).", "r²SCAN+rVV10 potentials and edges of a bulk crystal in our DFT code, 2 runs (3 to 8 atoms): 5 to 8 s each on 16 vCPUs (AMD EPYC).", "HSE06 band edges of a bulk crystal in our DFT code, 2 runs (3 to 8 atoms): 8 to 13 s each on 16 vCPUs (AMD EPYC).", "r²SCAN+rVV10 relaxation of a slab in our DFT code, 2 runs (228 atoms): 1,078 to 1,463 s each on 60 vCPUs (AMD EPYC, Intel Xeon).", "r²SCAN+rVV10 single point of a slab in our DFT code, 2 runs (228 atoms): 487 to 561 s each on 60 vCPUs (AMD EPYC, Intel Xeon).", "r²SCAN+rVV10 relaxation of a slab in our DFT code, 3 runs (96 to 132 atoms): 76 to 354 s each on 16 vCPUs (AMD EPYC, Intel Xeon).", "r²SCAN+rVV10 single point of a slab in our DFT code, 3 runs (96 to 132 atoms): 65 to 166 s each on 16 vCPUs (AMD EPYC)."]}